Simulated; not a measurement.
{"series": "Adsorption of the hydrides of group 16 on Si(100)-(2×1), with one OH and one H on each dimer, and every OH on the same side of the row", "what_changes": "the element", "about": "These values are gathered from the members' own records, and the series may have further members that aren't given here. A pair of members is compared in the methods that have both. The methods disagree on it if two put it in opposite orders, each by more than any stated margin, and it's otherwise too close to tell if one is within that margin. Signs are counted likewise. A percentage is null where the mean size is within the margin. Agreement between methods doesn't show that they're right.", "quantities": [{"quantity": "adsorption energy, in eV", "methods_and_checks": ["Plane-wave PAW DFT, with one adsorbate in a periodic slab's cell. A learned potential proposed the poses, r²SCAN+rVV10 relaxed the best, and the other functionals took its lowest structure, which they relaxed again on metals and left as it was elsewhere, so another form may be lower in them. Each value is for the lowest structure found in which the adsorbate stays whole, counted from the clean slab and the free adsorbate, and is negative for binding. A member that reacted in every start, or in effect in its lowest structure, is missing. Reactions weren't searched for and no barrier was calculated, so a member with no remark on a lower product may be only metastable too. Members can also differ in their cell, as each one's coverage shows, and unlike surfaces in their slab's thickness and in how fully they're ended."], "members": [{"member": "H2O", "note": "0.8 per nm²; hydrogen-bonded; counted from a metastable form of the clean slab; its class is unchecked against measurements", "r²SCAN+rVV10": -0.7, "rev-vdW-DF2": -0.66, "RPBE-D3": -0.58, "HSE06-D3": -0.66, "ωB97M-V": -0.63}, {"member": "H2S", "note": "0.8 per nm²; hydrogen-bonded; counted from a metastable form of the clean slab; its class is unchecked against measurements", "r²SCAN+rVV10": -0.42, "rev-vdW-DF2": -0.42, "RPBE-D3": -0.39, "HSE06-D3": -0.47, "ωB97M-V": -0.37}, {"member": "H2Se", "note": "0.8 per nm²; hydrogen-bonded; counted from a metastable form of the clean slab; its class is unchecked against measurements", "r²SCAN+rVV10": -0.39, "rev-vdW-DF2": -0.39, "RPBE-D3": -0.38, "HSE06-D3": -0.44, "ωB97M-V": -0.35}], "agreement": {"margin": 0.05, "all methods": {"on_each_member's_sign": {"agree": 3, "disagree": 0}, "on_each_pair's_order": {"agree": 2, "disagree": 0, "too_close_to_tell": 1}}, "rev-vdW-DF2 against r²SCAN+rVV10": {"on_each_member's_sign": {"agree": 3, "disagree": 0}, "on_each_pair's_order": {"agree": 2, "disagree": 0, "too_close_to_tell": 1}, "mean_difference": 0.0133, "mean_absolute_difference_as_percent_of_the_mean_size": 2.6, "mean_absolute_difference_in_changes_between_members_as_percent_of_their_mean_size": 12.9}, "RPBE-D3 against r²SCAN+rVV10": {"on_each_member's_sign": {"agree": 3, "disagree": 0}, "on_each_pair's_order": {"agree": 2, "disagree": 0, "too_close_to_tell": 1}, "mean_difference": 0.0533, "mean_absolute_difference_as_percent_of_the_mean_size": 10.6, "mean_absolute_difference_in_changes_between_members_as_percent_of_their_mean_size": 35.5}, "HSE06-D3 against r²SCAN+rVV10": {"on_each_member's_sign": {"agree": 3, "disagree": 0}, "on_each_pair's_order": {"agree": 2, "disagree": 0, "too_close_to_tell": 1}, "mean_difference": -0.02, "mean_absolute_difference_as_percent_of_the_mean_size": 9.3, "mean_absolute_difference_in_changes_between_members_as_percent_of_their_mean_size": 29.0}, "ωB97M-V against r²SCAN+rVV10": {"on_each_member's_sign": {"agree": 3, "disagree": 0}, "on_each_pair's_order": {"agree": 2, "disagree": 0, "too_close_to_tell": 1}, "mean_difference": 0.0533, "mean_absolute_difference_as_percent_of_the_mean_size": 10.6, "mean_absolute_difference_in_changes_between_members_as_percent_of_their_mean_size": 9.7}}}]}